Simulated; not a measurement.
{"formula": "LiGaSnO4", "space_group": "Imma", "property": "effective masses", "method": {"name": "r²SCAN without spin–orbit coupling or phonons, as the bare bands' conductivity masses, averaged over each edge's carriers at 300 K", "program": "The DFT code and BoltzTraP2 26.3.1", "known_error": "In our tests against HSE06 with spin–orbit coupling, r²SCAN's mean masses were 8% off for the electrons of 12 semiconductors and 13% off for the holes of nine, which were mostly too light."}, "notes": ["A carrier's mass is the harmonic mean over directions.", "The distance to the next band is the least at one k-point, among the states within 0.1 eV of the edge.", "Values are capped at 50 mₑ. A heavier mass is only rough, and the interpolation's noise can make it far too light.", "The remaining notes are on the crystal's structure and ground state.", "The gap in r²SCAN is typically 20 to 30% too narrow, by our tests."], "values": {"electron_mass_mₑ": 0.35, "electron_masses_by_direction_mₑ": {"along a": 0.33, "along c": 0.35, "along b": 0.37}, "electron_density_of_states_mass_mₑ": 0.35, "effective_density_of_conduction_states_at_300_K_per_cm3": 5.1e+18, "conduction_bottom_at": "Γ", "distance_to_the_next_conduction_band_eV": 2.78, "hole_mass_mₑ": 1.9, "hole_masses_by_direction_mₑ": {"along b": 0.66, "along c": "over 50", "along a": "over 50"}, "hole_density_of_states_mass_mₑ": 7.5, "effective_density_of_valence_states_at_300_K_per_cm3": 5.1e+20, "valence_top_at": "Γ", "distance_to_the_next_valence_band_eV": 0.07}, "structure": {"cell": {"a": 6.212, "b": 5.904, "c": 8.538}, "sites": [["Li", "4e", 0, 0.25, 0.6218], ["Ga", "4a", 0, 0, 0], ["Sn", "4c", 0.25, 0.25, 0.25], ["O", "8h", 0, 0.0159, 0.2381], ["O", "8i", 0.2177, 0.25, 0.01]], "relaxed_in": "r²SCAN", "starting_structure": "a guess, made by putting other elements into a known structure and scaling its cell"}, "ground_state": {"method": "r²SCAN", "program": "dft", "energy_above_hull_meV_per_atom": 43, "magnetic_order": "none"}, "notes_on_the_results": {"notes": ["Holes, whose edge lies at Γ: 0.66 mₑ along b, 70 along c and 97 along a, with a harmonic mean of 1.93. Their density-of-states mass, with all bands and valleys, is 7.49 mₑ. At the edge's own wavevector, the next band lies 0.15 eV lower. Among the states within 0.1 eV of the edge, that vertical distance falls to about 0.07 eV."]}, "run_times": {"this_property": ["r²SCAN single point with band energies, 2 runs (14 atoms, 4×4×4 k-mesh): 9 s (bands at 49 k-points) and 18 s (bands at 64 k-points) on 4 vCPUs (Intel Xeon).", "r²SCAN single point with band energies, 4 runs (14 atoms, 4×4×4 k-mesh): from 8 s (bands at 320 k-points) to 17 s (bands at 254 k-points) on 16 vCPUs (Intel Xeon), summing to 48 s.", "BoltzTraP2, band interpolation and Boltzmann transport (14 atoms, 9 bands, 620 irreducible k-points): 40 s on 4 vCPUs (AMD EPYC).", "Together these used 17 vCPU-minutes."]}}